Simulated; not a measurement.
{"formula": "AuAsSe", "space_group": "P2_1/c", "property": "Bader charges", "method": {"name": "r²SCAN+rVV10, with Bader's analysis of the density", "program": "our DFT code", "known_error": "In our tests on over 100 crystals, our DFT code's and VASP's mean charges of an element differed by 0.01 e in the median, and by about 0.3 e at most, in perchlorates, where our DFT code's match a calculation with all the electrons."}, "notes": ["A Bader charge is not an oxidation state: in a salt it's usually smaller, and in an alloy it also counts how the atoms share the space.", "Our own script averages the atoms' charges, and gives any maximum of the density on a bond between two like atoms of a non-metal or metalloid to those atoms.", "The values leave out spin–orbit coupling.", "The remaining notes are on the crystal's structure and ground state.", "The crystal lies 21 meV per atom above another structure of this formula, one from our own calculations in space group Pbca."], "caution": "The crystal's structure or ground state is in some doubt; see the notes after the results.", "structure": {"cell": {"a": 5.953, "b": 8.196, "c": 5.944, "beta": 99.18}, "sites": [["Au", "4e", 0.2458, 0.0046, 0.2429], ["As", "4e", 0.3613, 0.1008, 0.6404], ["Se", "4e", 0.1704, 0.6044, 0.3292]], "relaxed_in": "r²SCAN+rVV10", "starting_structure": "a guess, made by putting other elements into another crystal's structure, and relaxing or resizing it with learned potentials"}, "values": {"mean_charges_e": {"Au": -0.07, "As": 0.37, "Se": -0.3}, "mean_basin_volumes_Å3": {"Au": 23.3, "As": 22.2, "Se": 26.0}}, "ground_state": {"method": "r²SCAN+rVV10", "program": "our DFT code", "energy_above_hull_meV_per_atom": 21, "magnetic_order": "none"}, "notes_on_the_results": {"notes": ["The remaining notes are on the crystal's structure and ground state.", "In r²SCAN+rVV10, a gap as narrow as this crystal's is often half the real one, or less."]}, "run_times": {"this_property": ["Our DFT code, r²SCAN+rVV10 single point with Bader charges (12 atoms, 150 k-points): 18 s on 16 vCPUs (AMD EPYC)."]}}